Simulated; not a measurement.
{"formula": "NiPS", "space_group": "Pbcn", "property": "orbital make-up of the electronic states", "method": {"name": "r²SCAN+rVV10, with Löwdin's projections of the states", "program": "our DFT code", "known_error": "In our tests on 61 crystals, our DFT code and VASP agreed within 0.05 eV on a centre and 1 point on a share nine times in ten, but another choice of orbitals often changes a share by 10 to 60% of itself, and typically moves a centre by 0.1 eV, or by 0.3 for an early metal's d and 0.7 for a metal's p."}, "notes": ["Our DFT code projects the states on free atoms' orbitals, made orthogonal by Löwdin's method, and our own script averages over energy, so counts and shares are approximate.", "A shell's centre is the mean energy of the middle 80% of its filled states, over all its element's atoms, and its marks are the means around their 10% and 90% points. Its count includes its share of the bonds, so a formally empty shell has one too.", "Energies are from the valence-band top, and states are counted down to −12 eV, or −17 for P 3p and S 3p. A shell may have gaps between its marks, so its centre is a mean and needn't be a level. Weight in a distant band can pull a mark far out, and the centre too.", "The shares of the highest filled and the lowest empty state are means over any states that are degenerate with them. Those within 0.3 eV can differ, since a flatter band nearby can outweigh that state.", "The rest of the states lies in shells that aren't named, such as most elements' outer s, or in no orbital, as between the atoms. Most metals' empty p shells aren't projected on, so their neighbours' counts and shares take in part of that weight."], "caution": "The crystal's structure or ground state is in some doubt; see the notes after the results.", "values": {"filled_shells": {"Ni 3d": {"electrons_per_atom": 8.8, "centre_eV": -1.84, "lower_mark_eV": -4.2, "upper_mark_eV": -0.5}, "P 3p": {"electrons_per_atom": 3.3, "centre_eV": -4.82, "lower_mark_eV": null, "upper_mark_eV": -1.8}, "S 3p": {"electrons_per_atom": 4.5, "centre_eV": -4.23, "lower_mark_eV": -7.7, "upper_mark_eV": -1.3}}, "shares_within_0.3_eV_of_the_valence_band_top_percent": {"Ni 3d": 72, "S 3p": 16, "P 3p": 5, "the rest": 6}, "shares_within_0.3_eV_of_the_conduction_band_bottom_percent": {"Ni 3d": 52, "S 3p": 18, "P 3p": 12, "the rest": 18}, "shares_of_the_highest_filled_state_percent": {"Ni 3d": 67, "S 3p": 18, "P 3p": 8, "the rest": 7}, "shares_of_the_lowest_empty_state_percent": {"Ni 3d": 59, "S 3p": 19, "P 3p": 5, "the rest": 17}}, "structure": {"cell": {"a": 12.76, "b": 5.399, "c": 5.436}, "sites": [["Ni", "8d", 0.1179, 0.2499, 0.1482], ["P", "8d", 0.0859, 0.1214, 0.7786], ["S", "8d", 0.1528, 0.375, 0.5215]], "relaxed_in": "r²SCAN+rVV10", "starting_structure": "a guess, made by putting other elements into another crystal's structure, and relaxing or resizing it with learned potentials"}, "ground_state": {"method": "r²SCAN+rVV10", "program": "our DFT code", "energy_above_hull_meV_per_atom": 3, "magnetic_order": "none"}, "notes_on_the_results": {"notes": ["Part of P 3p lies far down, among the s bands, which pull its lower mark down to −10.5 eV, so that isn't given as a value.", "The remaining notes are on the crystal's structure and ground state.", "At its size, the gap in r²SCAN+rVV10 is typically 20 to 40% too narrow, by our tests, and can be under half the real one."]}, "run_times": {"this_property": ["Our DFT code, r²SCAN+rVV10 single point with density of states (24 atoms, 108 k-points, 550-point k-mesh for the density of states): 45 s on 16 vCPUs (AMD EPYC)."]}}